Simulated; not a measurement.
{"reaction": "GeCl4 + SiH2 → GeCl3SiH2Cl", "what": "Insertion in the gas: SiH2 inserts into the Ge–Cl bond.", "about": "One reaction of two uncharged molecules in the gas. The first is a precursor for atomic layer or chemical vapour deposition, a fragment of one or the product of its earlier exchanges, and the other a co-reactant, etchant, by-product or radical that it may meet. Such reactions run where doses overlap, and are only analogues of those on a surface. The reaction was listed by rule, so the same pair may react faster in another way, and its molecules may never have been made. Each is taken as a monomer, though some, such as BH3 and many of Al's, dimerise. Formulas show which atoms are joined, and no multiple bonds.", "method": {"program": "PySCF 2.15.1, in Gaussian basis sets with density fitting. Elements beyond Kr have scalar-relativistic core potentials, and lighter ones no relativity.", "search": "The learned potential OrbMol-v2 searched each molecule's shapes, conformers and spins. It sought the path from random guesses with the bonds half made, and by drawing the free molecules together, and followed each saddle down on both sides. Isomers of one complex are taken to interconvert freely.", "structures": "The lowest few forms of each molecule and the lowest path's saddles were relaxed in ωB97X-D3(BJ), in def2-TZVP with def2-SVP on C and H. So were that path's intermediates, and the reactants' complex and the deepest one where the potential binds them by over 34 kJ/mol, in one whole spin. That functional also gave the harmonic vibrations (by finite differences), the dipoles, the Mayer bond orders and the Hirshfeld charges, whose free atoms are spherical, spin-restricted Hartree–Fock ones.", "energies": "Single points on those structures in def2-TZVPD, with no counterpoise correction. ωB97M-V is the main method, and each molecule has the spin that is lowest in it. Open shells are unrestricted, and so is a singlet saddle, pair's complex or molecule with a partly filled d shell, where ωB97X-D3(BJ) finds that lower. Those states were tested for stability only in that functional, from which the others start. The d⁰ molecules of Cr, Ru and Os were tested too, unless a doubt says otherwise, but are taken as open shells only where all four functionals prefer that by 8 kJ/mol or more, since exact exchange favours it. Other singlet molecules are restricted and untested. r²SCAN has no exact exchange, and usually puts barriers too low. Spin–orbit coupling is left out, but for the levels of free O, OH and halogen atoms, which are from separate first-order PBE0 runs in our DFT code.", "CCSD(T)": "On restricted Hartree–Fock orbitals with a frozen core, in def2-TZVPP, plus MP2's change on going to def2-QZVPP. It isn't extrapolated to a complete basis. Transition metals' outer s and p shells, and the d shells of Ga to Br and In to I, are correlated in these valence bases with no counterpoise correction, which overbinds their saddles and complexes (by up to 26 kJ/mol, or 39%, in a few tests in MP2).", "thermal_terms": "Ideal gases at 1 bar, of rigid rotors with unscaled harmonic vibrations, each in one conformer. The entropy of modes under about 100 cm⁻¹ is damped by Grimme's formula. All the methods share these terms.", "rates": "Transition-state theory from the free reactants over each saddle, with Eckart's tunnelling. That is in series with their meeting, as hard spheres 5 Å across, and with the products' parting, by detailed balance with such a meeting (or for a single product, with its falling apart at kT/h). They're forward rates, in the limit of high pressure, with any complex in a steady state. An error of 10 kJ/mol changes one eightfold at 300 °C. The shared entropies' error can be tenfold too, and isn't in the spread."}, "known_errors": ["Against measurements on small molecules, ωB97M-V missed three of our five marks. Its reaction enthalpies are off by 7 kJ/mol on average (8%) in 27 cases with no transition metal, which passed, and by 20 (24%) in 14 with one, which missed. Its 16 rates of abstraction are off threefold on average, which passed. Its 12 other rates are off twentyfold, and their changes between like cases by 106%, which missed. The worst are its only two of transition metals: Ti(NMe2)4 with NH3 is ten million times too slow, for no known reason, and Fe(CO)4 with H2, which changes spin, 20,000 times too fast. Its 20 activation energies are off by 7 kJ/mol (42%), which missed. In that order CCSD(T), which lacks that Ti case, is off by 6%, 16%, elevenfold, eightfold and 21%. Four more cases have no calculated rate. Nearly all the rates are of silanes and germanes, and none is of Mo, W, Ru, Rh or Ir, nor of an exchange between centres, a silylation, an addition to an oxo or a transfer of O.", "In 47 random cases with a rate, most of them small, a separate search from other random starts gave one over ten times higher in 1 (2%), by 300,000 times, and over ten times lower in 2.", "DFT refines only the potential's lowest saddle for a stage, unless that fails. "], "molecules": {"GeCl4": {"spin": "singlet", "reacting_bonds": ["Ge–Cl 2.11 Å, order 1.12"], "charges_e": ["Ge +0.42"], "dipole_D": 0.0, "symmetry_number": 12}, "SiH2": {"spin": "singlet", "dipole_D": 0.27, "symmetry_number": 2}, "GeCl3SiH2Cl": {"spin": "singlet", "reacting_bonds": ["Ge–Si 2.36 Å, order 0.85", "Si–Cl 2.04 Å, order 1.18"], "charges_e": ["Ge +0.32", "Si +0.28"], "dipole_D": 2.41, "symmetry_number": 1}}, "the_parted_bond_in_the_product": "Ge–Cl 3.54 Å, order 0.00", "reaction_enthalpy_at_298_K_kJ_mol": {"ωB97M-V": -267.9, "PW6B95-D3(BJ)": -280.9, "PBE0-D3(BJ)": -292.3, "r²SCAN-D4": -296.7, "CCSD(T)": -270.1, "range": "28.8 kJ/mol, 10% of their mean size", "signs": "agree"}, "of_which_zero_point_kJ_mol": 16.5, "reaction_entropy_at_298_K_J_mol_K": -133.9, "ωB97M-V_reaction_free_energy_at_1_bar_kJ_mol": {"100 °C": -217.2, "200 °C": -202.6, "300 °C": -187.9, "400 °C": -173.3}, "paths": [{"whole_spin": "singlet", "tries": 64, "path": "The lowest found. A lower one may exist.", "stages": [{"no_barrier": "On the potential the free reactants can fall together into the product with no barrier. ωB97X-D3(BJ) single points at 20 places on that approach, from +0 to -312 kJ/mol over those molecules in their lowest spins, show none over 4 kJ/mol, though one between two of them wouldn't show, and that functional and basis tend to bind more than ωB97M-V does."}]}], "rates": {"no_saddle": "The methods enter only by the reaction's free energy, so their agreement says nothing of the rate's error.", "°C": [100, 200, 300, 400], "log10_rate_constant_cm3_per_molecule_and_s": {"hard spheres": [-9.4, -9.3, -9.3, -9.2]}, "ωB97M-V_log10_chance_per_collision": [0.0, 0.0, 0.0, 0.0], "ωB97M-V_limited_at_300_°C_by": "the reactants' meeting, so this is only a ceiling, and the need to line up can make the real rate far lower"}, "doubts": ["A single product has to lose its energy in collisions, so at a reactor's low pressure the rate can be far lower, or the product may fall apart in another way."], "run_times": ["search over shapes, conformers and spins, with the learned potential OrbMol-v2, 3 runs (3 to 8 atoms): 13 to 16 s each on 4 vCPUs (AMD EPYC, Intel Xeon).", "ωB97X-D3(BJ) relaxations and vibrations, and single points in four functionals, in PySCF, 2 runs (5 to 8 atoms): 176 to 464 s each on 8 vCPUs (AMD EPYC, Intel Xeon).", "ωB97X-D3(BJ) relaxations and vibrations, and single points in four functionals, in PySCF (3 atoms): 13 s on 4 vCPUs (AMD EPYC).", "search for a reaction's path, with the learned potential OrbMol-v2 (8 atoms): 92 s on 16 vCPUs (AMD EPYC).", "ωB97X-D3(BJ) single points along a path, in PySCF (8 atoms): 200 s on 8 vCPUs (AMD EPYC).", "CCSD(T) in a triple-zeta basis, and MP2 in that and a quadruple-zeta one, in PySCF (5 atoms): 247 s on 8 vCPUs (AMD EPYC).", "CCSD(T) in a triple-zeta basis, and MP2 in that and a quadruple-zeta one, in PySCF (3 atoms): 7 s on 4 vCPUs (AMD EPYC).", "CCSD(T) in a triple-zeta basis, and MP2 in that and a quadruple-zeta one, in PySCF (8 atoms): 730 s on 16 vCPUs (AMD EPYC)."]}